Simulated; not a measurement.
{"series": "Local modes of Mg_Al–N_O in rhombohedral LaAlO₃, by charge", "what_changes": "the charge", "about": "These values are gathered from the members' own records, and the series may have further members that aren't given here. A pair of members is compared in the methods that have both. The methods disagree on it if two put it in opposite orders, each by more than any stated margin, and it's otherwise too close to tell if one is within that margin. Signs are counted likewise. A percentage is null where the mean size is within the margin. Agreement between methods doesn't show that they're right.", "quantities": [{"quantity": "the harmonic wavenumber of the highest local vibrational mode of the defect's light atoms and their neighbours, in cm⁻¹", "methods_and_checks": ["Plane-wave PAW DFT in VASP, by finite displacements, in cells of 64 to 224 sites. Each method relaxes the defect itself, on one fixed lattice. A mode counts as local only outside the host's phonon bands, so a defect with none may still vibrate faster than one whose mode lies in a gap between them. Another method's value is for the mode that is highest in r²SCAN, though it may not be that method's own highest. It's r²SCAN's value times their ratio, which may be from a smaller cell or fewer k-points. A small v is a vacancy. For modes of heavier atoms, r²SCAN passed a check against 45 measured lines in semiconductors, with none in an oxide. It found no mode for one. Its harmonic values of the rest were 2.0% off on average and 9% at worst, and its changes between defects in one host were 8% off, with the right sign in 269 of the 270 that were over 3%. HSE06 was about 2% off, and PBEsol and RPBE 3 to 4% too low."], "members": [{"member": "+2", "note": "In r²SCAN it lies 19% above the host's phonon bands. The light atom with the largest share is N (41%), which is nearest to O at 1.47 Å and O at 1.50 Å.", "r²SCAN": 913.0, "HSE06": 962.0, "PBEsol": 895.0, "RPBE": 886.0}, {"member": "+3", "note": "In r²SCAN it lies 45% above the host's phonon bands. The light atom with the largest share is N (56%), which is nearest to O at 1.34 Å and O at 1.37 Å.", "r²SCAN": 1115.0, "HSE06": 1204.0, "PBEsol": 1078.0, "RPBE": 1054.0}, {"member": "+4", "note": "In r²SCAN it lies 54% above the host's phonon bands. The light atom with the largest share is N (58%), which is nearest to O at 1.29 Å and O at 1.30 Å.", "r²SCAN": 1181.0, "HSE06": 1396.0, "PBEsol": 1154.0, "RPBE": 1102.0}], "agreement": {"margin": 10.0, "all methods": {"on_each_member's_sign": {"agree": 3, "disagree": 0}, "on_each_pair's_order": {"agree": 3, "disagree": 0}}, "HSE06 against r²SCAN": {"on_each_member's_sign": {"agree": 3, "disagree": 0}, "on_each_pair's_order": {"agree": 3, "disagree": 0}, "mean_difference": 118.0, "mean_absolute_difference_as_percent_of_the_mean_size": 11.0, "mean_absolute_difference_in_changes_between_members_as_percent_of_their_mean_size": 61.9}, "PBEsol against r²SCAN": {"on_each_member's_sign": {"agree": 3, "disagree": 0}, "on_each_pair's_order": {"agree": 3, "disagree": 0}, "mean_difference": -27.3, "mean_absolute_difference_as_percent_of_the_mean_size": 2.6, "mean_absolute_difference_in_changes_between_members_as_percent_of_their_mean_size": 7.1}, "RPBE against r²SCAN": {"on_each_member's_sign": {"agree": 3, "disagree": 0}, "on_each_pair's_order": {"agree": 3, "disagree": 0}, "mean_difference": -55.7, "mean_absolute_difference_as_percent_of_the_mean_size": 5.2, "mean_absolute_difference_in_changes_between_members_as_percent_of_their_mean_size": 19.4}}}]}